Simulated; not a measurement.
{"series": "Pairs of an interstitial Mn with a defect on a site of Si in silicon, at the charge +1", "what_changes": "the partner", "about": "These values are gathered from the members' own records, and the series may have further members that aren't given here. A pair of members is compared in the methods that have both. The methods disagree on it if two put it in opposite orders, each by more than any stated margin, and it's otherwise too close to tell if one is within that margin. Signs are counted likewise. A percentage is null where the mean size is within the margin. Agreement between methods doesn't show that they're right.", "quantities": [{"quantity": "the relaxation volume with the Fermi level tied to the conduction band's edge, in Å³", "methods_and_checks": ["Plane-wave PAW DFT, from supercells' stresses, with each method on its own lattice. Against measurements, and as a share of their mean size, HSE06 missed the volumes of 12 dopants in Si, Ge, GaAs and diamond by 20% on average, the pressure shifts of 16 levels in Si, Ge, GaAs and InP by 19%, and the traceless dipoles of 6 defects in Si and diamond by 26%, with every clear sign right. Most of those levels' shifts are largely the band's own. No other host was checked, and so no oxide or nitride."], "members": [{"member": "Au on a site of Si", "HSE06": 9.5, "DD-r²SCAN": 8.4, "r²SCAN": 6.9}, {"member": "B on a site of Si", "HSE06": -9.3, "DD-r²SCAN": -9.9, "r²SCAN": -11.0}, {"member": "Ga on a site of Si", "HSE06": 10.1, "DD-r²SCAN": 9.0, "r²SCAN": 7.9}], "agreement": {"margin": 0.7, "all methods": {"on_each_member's_sign": {"agree": 3, "disagree": 0}, "on_each_pair's_order": {"agree": 2, "disagree": 0, "too_close_to_tell": 1}}, "DD-r²SCAN against HSE06": {"on_each_member's_sign": {"agree": 3, "disagree": 0}, "on_each_pair's_order": {"agree": 2, "disagree": 0, "too_close_to_tell": 1}, "mean_difference": -0.933, "mean_absolute_difference_as_percent_of_the_mean_size": 9.7, "mean_absolute_difference_in_changes_between_members_as_percent_of_their_mean_size": 2.6}, "r²SCAN against HSE06": {"on_each_member's_sign": {"agree": 3, "disagree": 0}, "on_each_pair's_order": {"agree": 2, "disagree": 0, "too_close_to_tell": 1}, "mean_difference": -2.17, "mean_absolute_difference_as_percent_of_the_mean_size": 22.5, "mean_absolute_difference_in_changes_between_members_as_percent_of_their_mean_size": 4.6}}}]}